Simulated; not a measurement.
{"reaction": "Cu(dmap)2 + (CH3)2NNH2 → Cu(CH3N(CH3)NH)(dmap) + Hdmap", "what": "Protolysis in the gas: the CH3N(CH3)NH of (CH3)2NNH2 takes the place of dmap on Cu, and that leaves with its H.", "abbreviations": {"Hdmap": "1-dimethylamino-2-propanol, C5H13NO", "dmap": "1-dimethylamino-2-propoxide, C5H12NO"}, "about": "One reaction of two uncharged molecules in the gas. The first is a precursor for atomic layer or chemical vapour deposition, a fragment of one or the product of its earlier exchanges, and the other a co-reactant, etchant, by-product or radical that it may meet. Such reactions run where doses overlap, and are only analogues of those on a surface. The reaction was listed by rule, so the same pair may react faster in another way, and its molecules may never have been made. Each is taken as a monomer, though some, such as BH3 and many of Al's, dimerise. Formulas show which atoms are joined, and no multiple bonds.", "method": {"program": "PySCF 2.15.1, in Gaussian basis sets with density fitting. Elements beyond Kr have scalar-relativistic core potentials, and lighter ones no relativity.", "search": "The learned potential OrbMol-v2 searched each molecule's shapes, conformers and spins. It sought the path from random guesses with the bonds half made, and by drawing the free molecules together, and followed each saddle down on both sides. Isomers of one complex are taken to interconvert freely.", "structures": "The lowest few forms of each molecule and the lowest path's saddles were relaxed in ωB97X-D3(BJ), in def2-TZVP with def2-SVP on C and H. So were that path's intermediates, and the reactants' complex and the deepest one where the potential binds them by over 34 kJ/mol, in one whole spin. That functional also gave the harmonic vibrations (by finite differences), the dipoles, the Mayer bond orders and the Hirshfeld charges, whose free atoms are spherical, spin-restricted Hartree–Fock ones.", "energies": "Single points on those structures in def2-TZVPD, with no counterpoise correction. ωB97M-V is the main method, and each molecule has the spin that is lowest in it. Open shells are unrestricted, and so is a singlet saddle, pair's complex or molecule with a partly filled d shell, where ωB97X-D3(BJ) finds that lower. Those states were tested for stability only in that functional, from which the others start. The d⁰ molecules of Cr, Ru and Os were tested too, unless a doubt says otherwise, but are taken as open shells only where all four functionals prefer that by 8 kJ/mol or more, since exact exchange favours it. Other singlet molecules are restricted and untested. r²SCAN has no exact exchange, and usually puts barriers too low. Spin–orbit coupling is left out, but for the levels of free O, OH and halogen atoms, which are from separate first-order PBE0 runs in our DFT code.", "thermal_terms": "Ideal gases at 1 bar, of rigid rotors with unscaled harmonic vibrations, each in one conformer. The entropy of modes under about 100 cm⁻¹ is damped by Grimme's formula. All the methods share these terms.", "rates": "Transition-state theory from the free reactants over each saddle, with Eckart's tunnelling. That is in series with their meeting, as hard spheres 5 Å across, and with the products' parting, by detailed balance with such a meeting (or for a single product, with its falling apart at kT/h). They're forward rates, in the limit of high pressure, with any complex in a steady state. An error of 10 kJ/mol changes one eightfold at 300 °C. The shared entropies' error can be tenfold too, and isn't in the spread."}, "known_errors": ["Against measurements on small molecules, ωB97M-V missed three of our five marks. Its reaction enthalpies are off by 7 kJ/mol on average (8%) in 27 cases with no transition metal, which passed, and by 20 (24%) in 14 with one, which missed. Its 16 rates of abstraction are off threefold on average, which passed. Its 12 other rates are off twentyfold, and their changes between like cases by 106%, which missed. The worst are its only two of transition metals: Ti(NMe2)4 with NH3 is ten million times too slow, for no known reason, and Fe(CO)4 with H2, which changes spin, 20,000 times too fast. Its 20 activation energies are off by 7 kJ/mol (42%), which missed. In that order CCSD(T), which lacks that Ti case, is off by 6%, 16%, elevenfold, eightfold and 21%. Four more cases have no calculated rate. Nearly all the rates are of silanes and germanes, and none is of Mo, W, Ru, Rh or Ir, nor of an exchange between centres, a silylation, an addition to an oxo or a transfer of O.", "In 47 random cases with a rate, most of them small, a separate search from other random starts gave one over ten times higher in 1 (2%), by 300,000 times, and over ten times lower in 2.", "DFT refines only the potential's lowest saddle for a stage, unless that fails. "], "molecules": {"Cu(dmap)2": {"spin": "doublet", "reacting_bonds": ["Cu–O 1.88 Å, order 0.75; summed over that group's 2 donor atoms, 1.17"], "charges_e": ["Cu +0.57"], "dipole_D": 0.18, "symmetry_number": 2}, "(CH3)2NNH2": {"spin": "singlet", "reacting_bonds": ["H–N 1.01 Å, order 0.99"], "dipole_D": 1.7, "symmetry_number": 1}, "Cu(CH3N(CH3)NH)(dmap)": {"spin": "doublet", "reacting_bonds": ["Cu–N 1.91 Å, order 0.73; summed over that group's 2 donor atoms, 1.15"], "charges_e": ["Cu +0.49"], "dipole_D": 3.01, "symmetry_number": 1}, "Hdmap": {"spin": "singlet", "reacting_bonds": ["H–O 0.97 Å, order 0.96"], "dipole_D": 2.67, "symmetry_number": 1}}, "reaction_enthalpy_at_298_K_kJ_mol": {"ωB97M-V": 87.0, "PW6B95-D3(BJ)": 81.8, "PBE0-D3(BJ)": 80.0, "r²SCAN-D4": 77.9, "range": "9.1 kJ/mol, 11% of their mean size", "signs": "agree"}, "of_which_zero_point_kJ_mol": -5.3, "reaction_entropy_at_298_K_J_mol_K": 36.6, "ωB97M-V_reaction_free_energy_at_1_bar_kJ_mol": {"100 °C": 73.8, "200 °C": 70.8, "300 °C": 67.7, "400 °C": 64.7}, "paths": [{"whole_spin": "doublet", "tries": 160, "path": "The lowest found. A lower one may exist.", "stages": [{"saddle_between": "the reactants' complex and the products' complex, by descents on the potential, whose saddle is like this one", "imaginary_mode_cm-1": "862i", "enthalpy_over_the_free_reactants_at_298_K_kJ_mol": {"ωB97M-V": 15.5, "PW6B95-D3(BJ)": 20.3, "PBE0-D3(BJ)": 10.5, "r²SCAN-D4": 9.8, "range": "10.5 kJ/mol, 75% of their mean size", "signs": "agree"}, "of_which_zero_point_kJ_mol": -5.0, "entropy_at_298_K_J_mol_K": -200.9, "parting": ["Cu–N 2.08 Å, order 0.43; summed over that group's 2 donor atoms, 0.57", "H–N 1.21 Å, order 0.56"], "forming": ["Cu–N 2.02 Å, order 0.57; summed over that group's 2 donor atoms, 0.60", "H–O 1.30 Å, order 0.44"], "charge_on_the_first_reactants_atoms_e": 0.05, "spin_on_them": 0.95, "structure_Å": "Cu 0.00 0.00 0.00; C 0.72 -3.94 -0.58; H 1.48 -3.83 0.21; H -0.13 -4.51 -0.17; H 1.16 -4.52 -1.41; C 0.24 -2.57 -1.04; H -0.51 -2.73 -1.85; O -0.32 -1.86 0.01; C 1.40 -1.76 -1.64; H 2.25 -1.80 -0.95; H 1.74 -2.17 -2.62; N 1.01 -0.35 -1.78; C 2.16 0.52 -2.05; H 1.82 1.56 -2.07; H 2.62 0.27 -3.03; H 2.91 0.39 -1.27; C -0.01 -0.15 -2.82; H -0.33 0.90 -2.80; H 0.39 -0.42 -3.82; H -0.89 -0.78 -2.61; C -2.07 4.09 -0.09; H -1.95 4.62 -1.04; H -3.06 4.34 0.33; H -1.30 4.46 0.61; C -1.89 2.58 -0.32; H -2.71 2.27 -1.00; O -0.67 2.28 -0.90; C -2.08 1.85 1.02; H -1.38 2.25 1.76; H -3.11 2.00 1.41; N -1.82 0.39 0.93; C -2.83 -0.27 0.09; H -2.78 0.12 -0.94; H -3.85 -0.09 0.49; H -2.61 -1.35 0.06; C -1.81 -0.22 2.26; H -1.53 -1.27 2.17; H -2.80 -0.13 2.74; H -1.07 0.31 2.89; C 1.45 3.18 2.38; H 2.51 3.34 2.08; H 1.35 3.38 3.46; H 0.82 3.90 1.83; N 1.00 1.83 2.09; C 1.77 0.83 2.82; H 1.66 1.00 3.90; H 2.85 0.87 2.56; H 1.38 -0.17 2.57; N 1.07 1.57 0.70; H 2.03 1.68 0.37; H 0.27 2.16 0.00"}], "lowest_complexes_found": [{"what": "the reactants' complex", "enthalpy_over_the_free_reactants_at_298_K_kJ_mol": {"ωB97M-V": -53.2, "PW6B95-D3(BJ)": -46.5, "PBE0-D3(BJ)": -45.9, "r²SCAN-D4": -46.2, "range": "7.3 kJ/mol, 15% of their mean size", "signs": "agree"}, "entropy_at_298_K_J_mol_K": -192.0, "parting": ["Cu–O 1.91 Å, order 0.68; summed over that group's 2 donor atoms, 1.00", "H–N 1.02 Å, order 0.96"], "forming": ["Cu–N 2.29 Å, order 0.21; summed over that group's 2 donor atoms, 0.24", "H–O 2.05 Å, order 0.07"], "charge_on_the_first_reactants_atoms_e": -0.05, "spin_on_them": 0.98}]}], "rates": {"°C": [100, 200, 300, 400], "log10_rate_constant_cm3_per_molecule_and_s": {"ωB97M-V": [-20.0, -18.6, -18.2, -17.9], "PW6B95-D3(BJ)": [-19.9, -19.1, -18.6, -18.3], "PBE0-D3(BJ)": [-19.1, -18.1, -17.7, -17.5], "r²SCAN-D4": [-18.8, -18.0, -17.7, -17.4], "range": [1.2, 1.1, 0.9, 0.9]}, "ωB97M-V_log10_chance_per_collision": [-10.5, -9.2, -8.8, -8.5], "ωB97M-V_limited_at_300_°C_by": "a saddle", "ωB97M-V_tunnelling_factor_at_the_highest_saddle": [1.0, 1.0, 1.0, 1.0]}, "run_times": ["search over shapes, conformers and spins, with the learned potential OrbMol-v2, 2 runs (31 to 39 atoms): 108 to 197 s each on 16 vCPUs (AMD EPYC).", "ωB97X-D3(BJ) relaxations and vibrations, and single points in four functionals, in PySCF (39 atoms): 6,426 s on 32 vCPUs (AMD EPYC).", "search over shapes, conformers and spins, with the learned potential OrbMol-v2, 2 runs (12 to 20 atoms): 20 to 74 s each on 4 vCPUs (AMD EPYC, Intel Xeon).", "ωB97X-D3(BJ) relaxations and vibrations, and single points in four functionals, in PySCF (12 atoms): 291 s on 4 vCPUs (AMD EPYC).", "ωB97X-D3(BJ) relaxations and vibrations, and single points in four functionals, in PySCF (31 atoms): 8,427 s on 16 vCPUs (AMD EPYC).", "ωB97X-D3(BJ) relaxations and vibrations, and single points in four functionals, in PySCF (20 atoms): 757 s on 8 vCPUs (AMD EPYC).", "search for a reaction's path, with the learned potential OrbMol-v2 (51 atoms): 4,181 s on 16 vCPUs (AMD EPYC).", "ωB97X-D3(BJ) saddle search and vibrations, and single points in four functionals, in PySCF (51 atoms): 30,613 s on 32 vCPUs (AMD EPYC).", "ωB97X-D3(BJ) relaxation of a complex, its vibrations, and single points in four functionals, in PySCF (51 atoms): 18,476 s on 32 vCPUs (AMD EPYC).", "search for a reaction's path, with the learned potential OrbMol-v2 (51 atoms): 2,757 s on 32 vCPUs (AMD EPYC)."]}